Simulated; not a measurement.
{"material": "Pm-3m NiAl(110) on I4/mmm Bi₂O₂Te(103)", "family": "metals on semiconductors and insulators", "design": {"substrate": "Bi2O2Te", "film": "NiAl", "fit": 1}, "method": "One abrupt interface between two stoichiometric slabs in vacuum, at 0 K, with the film strained to the substrate. Indices are on the axes of each space group's standard setting. Each crystal was relaxed beforehand in r²SCAN+rVV10 in VASP. The learned potential PET-MAD ranked its faces and endings, and with D3 chose the arrangement, and but for magnetic metals and some other magnets set the film's thinning and inner displacements and each slab's far face, which DFT holds as they are. r²SCAN+rVV10 in our DFT code (PAW, 480 eV, dipole correction) relaxed up to 6 Å on each side of the interface, and the same atoms of each slab alone, for up to three pairs of endings. The values are those of the pair with the highest work of separation less the cost of its two cuts, which is the potential's less what the bare slabs gain in DFT. Band edges are those of the unstrained bulk crystals in HSE06, plus any spin–orbit shift, lined up by the atoms' potentials in each slab's middle, and followed to the interface along any field there. The spin–orbit shifts of Bi₂O₂Te are HSE06's own, on that build. They're how far the whole zone's edges move, against the mean potential, when the coupling is turned on.", "check_against_measurements": {"summary": "The barriers were compared with published measurements on 249 pairs, whatever face was measured and with a pair's two barriers related by its measured gap, and were 0.45 eV off for electrons and 0.53 for holes (root mean square), with the largest misses on wide gaps. Their differences between two substrates under one metal beat predicting none, though for electrons only narrowly without the gaps of over 5 eV, but those between two metals on one substrate didn't: they were 0.44 eV off against 0.38, though 70% of those measured at 0.2 eV or more had the right sign. The works were compared with those of 62 pairs, mostly from liquid drops on ceramics or glass and then raised by 28% (the median by which the solid metals' calculated surface energies exceed their liquids' measured surface tensions), and were 0.76 J/m² too high on average, most of all on nitrides, SiC and diamond, and their differences were worse than predicting none (1.04 against 0.54 J/m²). The dipole is unchecked. Where two metals' barriers were calculated to differ by 0.65 eV or more, the measured difference was typically a third of that, so a ranking of metals is the calculation's, and may not hold in real contacts. The 25 electron barriers that were calculated at 0.6 eV or less, with 1.5 eV or more for holes, were 0.5 eV too low on average. About a fifth of the library was added after this comparison: most of its magnets, ordered alloys and semimetals, every crystal of over 24 atoms, and those with Pr, Nd or a noble gas. Eleven electron barriers with those metals, seven of them Cr's, were then 0.77 eV off, or 0.43 without Cr on BN, which was 2.2 eV too low. Three more were stopped unfinished.", "properties": {"electron barrier": {"bar": "missed, with an error in a change of substrate of 0.63 eV, against a bar of 0.40 and 1.31 for predicting no change", "least_change_taken_as_resolved": "0.65 eV"}, "hole barrier": {"bar": "missed, with an error in a change of substrate of 0.80 eV, against a bar of 0.40 and 1.71 for predicting no change", "least_change_taken_as_resolved": "0.8 eV"}}, "failed": {"a barrier's change between two metals on one substrate": "an error of 0.44 eV, against a bar of 0.40 and 0.38 for predicting no change", "work of separation": "an error in a change of 1.04 J/m², against a bar of 0.45 and 0.54 for predicting no change"}}, "known_limit": "Against measurements of liquid metals on crystals with a gap, this method's works of separation did worse than predicting no change. They are those of ideal, clean faces, and can be many times the measured ones, above all on diamond, SiC and nitrides. Our DFT code often warns that a k-mesh, which is shifted off Γ, lacks the crystal's symmetry. For 107 bulk crystals with that warning, the HSE06 gaps were within 0.1 eV of VASP's. Its effect on the slabs is untested.", "warnings": ["Nothing tests how far the two crystals would react in time, or whether this interface could be grown. Other faces, endings or oxygen contents can give very different values."], "caution": "Some of these results are doubtful; see the notes after them.", "substrate": {"formula": "Bi2O2Te", "space_group": "I4/mmm", "lattice_lengths_A": [3.98, 3.98, 12.696], "face": "(103)", "cells_in_the_ending": 1, "outer_planes_before_relaxing": "O, Bi₂Te at 0.7 Å, O at 1.4 Å, O at 2.9 Å", "on_the_relaxed_bare_face": "each element's outermost atom lies at a depth of 0.0 Å for O, 0.6 Å for Bi and 0.7 Å for Te", "hse06_gap_eV": 0.1, "r2scan_rvv10_gap_without_spin_orbit_coupling_eV": 0.18, "spin_orbit_coupling_included": true, "bare_ionisation_energy_eV": 4.73, "bare_electron_affinity_eV": 4.63}, "film": {"formula": "NiAl", "space_group": "Pm-3m", "lattice_lengths_A": [2.857, 2.857, 2.857], "face": "(110)", "cells_in_the_ending": 1, "outer_planes_before_relaxing": "NiAl, NiAl at 2.0 Å", "on_the_relaxed_bare_face": "each element's outermost atom lies at a depth of 0.0 Å for Al and 0.2 Å for Ni", "note": "The lattice lengths are the unstrained crystal's, and the bare levels the strained film's.", "bare_work_function_eV": 4.9}, "fit": "6 cells of NiAl(110) on 2 of Bi₂O₂Te(103), with [1-10] along [010], in 69.4 Å² and 152 atoms; the film is strained by +1.7% and −1.5% in the plane and −0.4% along its normal", "values": {"electron_barrier_eV": null, "hole_barrier_eV": null, "work_of_separation_J_per_m2": 1.38, "shortest_distance_across_A": 1.85, "interface_dipole_eV": null}, "standard_errors": {"electron_barrier_eV": null, "hole_barrier_eV": null, "interface_dipole_eV": null}, "definitions": {"electron_barrier_eV": "The substrate's conduction edge less the Fermi level.", "hole_barrier_eV": "The Fermi level less the substrate's valence edge.", "work_of_separation_J_per_m2": "The energy to part the interface into two relaxed slabs, with the film still strained.", "shortest_distance_across_A": "The shortest distance between an atom of the substrate and one of the film.", "interface_dipole_eV": "How far joining raises the film's levels against the substrate's, from where a common vacuum level puts them.", "standard_errors": "Rough allowances for tied endings, a field in a slab, charge in r²SCAN's bands or a semimetal's gap on the k-mesh. They aren't statistical, and leave out the method's own error."}, "search": ["the learned potential PET-MAD, with D3's dispersion, relaxed 32 placings, and has a work of separation of 1.38 J/m² for this one", "Bi₂O₂Te ends, before relaxing and in one cell of its face, in O, Bi₂Te at 0.7 Å, O at 1.4 Å, O at 2.9 Å", "NiAl ends, before relaxing and in one cell of its face, in NiAl, NiAl at 2.0 Å"], "other_endings": [], "bonding": "shortest distance across 1.85 Å (Al–O, the film's atom first); contacts within 1.17 times their covalent radii and 0.7 Å of both atoms' shortest: Al–O 2.9 per nm² at 1.85–1.87 Å, Ni–O 1.4 per nm² at 2.14 Å, Ni–Te 1.4 per nm² at 2.57 Å, Ni–Bi 2.9 per nm² at 2.63–2.67 Å, Al–Te 2.9 per nm² at 2.91–2.94 Å, Al–Bi 1.4 per nm² at 3.08 Å", "structure": {"cell_A": [[3.98, 0.0, 0.0], [0.0, 17.428, 0.0], [0.0, 0.0, 48.0]], "symbols": "O Bi Te Bi O O Bi Te Bi O O Bi Te Bi O O Bi Te Bi O O Bi Te Bi O O Bi Te Bi O O Bi Te Bi O O Bi Te Bi O O Bi Te Bi O O Bi Te Bi O O Bi Te Bi O O Bi Te Bi O O Bi Te Bi O O Bi Te Bi O O Bi Te Bi O O Bi Te Bi O Ni Al Ni Al Ni Al Ni Al Ni Al Ni Al Ni Al Ni Al Ni Al Ni Al Ni Al Ni Al Ni Al Ni Al Ni Al Ni Al Ni Al Ni Al Ni Al Ni Al Ni Al Ni Al Ni Al Ni Al Ni Al Ni Al Ni Al Ni Al Ni Al Ni Al Ni Al Ni Al Ni Al Ni Al Ni Al Ni Al", "substrate_atoms": 80, "positions_from_the_learned_potential_A": [[1.98, 6.61, 7.18], [1.98, 4.42, 7.7], [3.97, 1.73, 7.8], [3.95, 7.45, 7.95], [3.97, 5.28, 8.48], [1.99, 4.04, 9.9], [1.99, 1.73, 10.34], [2.0, 7.67, 10.58], [3.98, 4.84, 10.84], [0.0, 2.67, 11.34], [1.99, 1.24, 12.76], [3.98, 7.7, 13.37], [1.99, 4.92, 13.49], [0.0, 2.14, 13.61], [1.99, 8.59, 14.21], [0.0, 7.23, 15.66], [3.98, 4.97, 16.27], [1.99, 2.19, 16.39], [1.99, 8.12, 16.51], [1.99, 5.87, 17.11], [0.0, 4.5, 18.56], [3.98, 2.24, 19.17], [0.0, 8.18, 19.29], [1.99, 5.4, 19.4], [1.99, 3.14, 20.01], [0.0, 1.78, 21.46], [1.99, 8.23, 22.07], [0.0, 5.45, 22.19], [1.99, 2.67, 22.3], [1.99, 0.41, 22.91], [2.01, 7.86, 24.37], [2.03, 5.61, 25.03], [0.11, 2.76, 25.24], [0.02, 8.7, 25.16], [0.04, 6.53, 25.69], [2.11, 5.0, 27.29], [1.95, 2.78, 27.77], [0.05, 0.19, 28.3], [3.84, 6.03, 28.29], [0.42, 3.77, 29.13], [3.97, 15.32, 7.18], [3.97, 13.13, 7.7], [1.98, 10.44, 7.8], [1.96, 16.16, 7.95], [1.98, 14.0, 8.48], [3.98, 12.75, 9.9], [0.0, 10.45, 10.34], [0.01, 16.38, 10.58], [1.99, 13.55, 10.84], [1.99, 11.38, 11.34], [0.0, 9.96, 12.76], [1.99, 16.41, 13.37], [0.0, 13.63, 13.49], [1.99, 10.85, 13.61], [0.0, 17.31, 14.21], [1.99, 15.94, 15.66], [1.99, 13.69, 16.27], [0.0, 10.91, 16.39], [0.0, 16.84, 16.51], [0.0, 14.58, 17.11], [1.99, 13.22, 18.56], [1.99, 10.96, 19.17], [1.99, 16.89, 19.29], [0.0, 14.11, 19.4], [0.0, 11.85, 20.01], [1.99, 10.49, 21.46], [3.98, 16.95, 22.07], [1.99, 14.17, 22.19], [0.0, 11.39, 22.3], [0.0, 9.13, 22.91], [3.96, 16.54, 24.34], [3.91, 14.09, 24.95], [1.95, 11.5, 25.17], [1.97, 17.33, 25.11], [1.94, 15.14, 25.68], [3.87, 13.91, 27.24], [3.74, 11.6, 28.22], [2.14, 8.7, 28.25], [1.91, 14.81, 27.94], [1.78, 12.7, 28.72], [1.44, 17.27, 40.67], [3.43, 1.29, 40.82], [3.43, 17.27, 38.71], [1.44, 1.29, 38.76], [1.44, 17.27, 36.75], [3.43, 1.29, 36.74], [3.43, 17.29, 34.74], [1.44, 1.31, 34.72], [1.47, 17.27, 32.73], [3.44, 1.3, 32.69], [3.47, 17.2, 30.76], [1.46, 1.24, 30.72], [1.44, 2.74, 40.67], [3.43, 4.2, 40.82], [3.43, 2.74, 38.71], [1.44, 4.2, 38.76], [1.44, 2.74, 36.75], [3.43, 4.2, 36.74], [3.42, 2.74, 34.72], [1.43, 4.18, 34.74], [1.43, 2.78, 32.65], [3.4, 4.18, 32.72], [3.32, 2.76, 30.71], [1.39, 4.26, 30.62], [1.44, 5.65, 40.67], [3.43, 7.1, 40.82], [3.43, 5.65, 38.71], [1.44, 7.1, 38.76], [1.44, 5.65, 36.75], [3.43, 7.1, 36.74], [3.41, 5.63, 34.74], [1.43, 7.1, 34.76], [1.39, 5.63, 32.77], [3.39, 7.14, 32.8], [3.33, 5.76, 30.9], [1.38, 7.12, 30.78], [1.44, 8.55, 40.67], [3.43, 10.01, 40.82], [3.43, 8.55, 38.71], [1.44, 10.01, 38.76], [1.44, 8.55, 36.75], [3.43, 10.01, 36.74], [3.43, 8.56, 34.77], [1.44, 10.01, 34.75], [1.4, 8.57, 32.75], [3.42, 9.99, 32.77], [3.36, 8.56, 30.81], [1.44, 10.02, 30.74], [1.44, 11.46, 40.67], [3.43, 12.91, 40.82], [3.43, 11.46, 38.71], [1.44, 12.91, 38.76], [1.44, 11.46, 36.75], [3.43, 12.91, 36.74], [3.43, 11.45, 34.75], [1.45, 12.9, 34.77], [1.48, 11.48, 32.75], [3.46, 12.91, 32.76], [3.51, 11.44, 30.87], [1.5, 12.88, 30.56], [1.44, 14.36, 40.67], [3.43, 15.82, 40.82], [3.43, 14.36, 38.71], [1.44, 15.82, 38.76], [1.44, 14.36, 36.75], [3.43, 15.82, 36.74], [3.44, 14.36, 34.75], [1.45, 15.82, 34.75], [1.48, 14.31, 32.79], [3.46, 15.82, 32.78], [3.48, 14.37, 30.89], [1.48, 15.76, 30.83]], "relaxed_positions_A": [[1.98, 6.61, 7.18], [1.98, 4.42, 7.7], [3.97, 1.73, 7.8], [3.95, 7.45, 7.95], [3.97, 5.28, 8.48], [1.99, 4.04, 9.9], [1.99, 1.73, 10.34], [2.0, 7.67, 10.58], [3.98, 4.84, 10.84], [0.0, 2.67, 11.34], [1.99, 1.24, 12.76], [3.98, 7.7, 13.37], [1.99, 4.92, 13.49], [0.0, 2.14, 13.61], [1.99, 8.59, 14.21], [0.0, 7.23, 15.66], [3.98, 4.97, 16.27], [1.99, 2.19, 16.39], [1.99, 8.12, 16.51], [1.99, 5.87, 17.11], [0.0, 4.5, 18.56], [3.98, 2.24, 19.17], [0.0, 8.18, 19.29], [1.99, 5.4, 19.4], [1.99, 3.14, 20.01], [0.0, 1.78, 21.46], [1.99, 8.23, 22.07], [0.0, 5.45, 22.19], [1.99, 2.67, 22.3], [1.99, 0.41, 22.91], [1.98, 7.86, 24.37], [1.98, 5.59, 25.07], [0.12, 2.75, 25.22], [0.0, 8.7, 25.16], [0.01, 6.52, 25.68], [2.04, 5.05, 27.32], [1.99, 2.8, 27.85], [0.1, 0.23, 28.37], [3.8, 6.07, 28.34], [0.45, 3.76, 29.2], [3.97, 15.32, 7.18], [3.97, 13.13, 7.7], [1.98, 10.44, 7.8], [1.96, 16.16, 7.95], [1.98, 14.0, 8.48], [3.98, 12.75, 9.9], [0.0, 10.45, 10.34], [0.01, 16.38, 10.58], [1.99, 13.55, 10.84], [1.99, 11.38, 11.34], [0.0, 9.96, 12.76], [1.99, 16.41, 13.37], [0.0, 13.63, 13.49], [1.99, 10.85, 13.61], [0.0, 17.31, 14.21], [1.99, 15.94, 15.66], [1.99, 13.69, 16.27], [0.0, 10.91, 16.39], [0.0, 16.84, 16.51], [0.0, 14.58, 17.11], [1.99, 13.22, 18.56], [1.99, 10.96, 19.17], [1.99, 16.89, 19.29], [0.0, 14.11, 19.4], [0.0, 11.85, 20.01], [1.99, 10.49, 21.46], [3.98, 16.95, 22.07], [1.99, 14.17, 22.19], [0.0, 11.39, 22.3], [0.0, 9.13, 22.91], [3.96, 16.55, 24.34], [3.89, 14.08, 24.98], [1.94, 11.51, 25.13], [1.95, 17.34, 25.11], [1.94, 15.15, 25.71], [3.86, 13.91, 27.27], [3.75, 11.54, 28.33], [1.95, 8.68, 28.23], [1.89, 14.78, 27.97], [1.78, 12.67, 28.75], [1.51, 17.22, 40.77], [3.5, 1.25, 40.92], [3.5, 17.22, 38.81], [1.51, 1.25, 38.86], [1.52, 17.22, 36.85], [3.5, 1.25, 36.84], [3.49, 17.25, 34.81], [1.5, 1.26, 34.79], [1.53, 17.23, 32.79], [3.51, 1.25, 32.75], [3.56, 17.12, 30.82], [1.54, 1.15, 30.76], [1.51, 2.7, 40.77], [3.5, 4.15, 40.92], [3.5, 2.7, 38.81], [1.51, 4.15, 38.86], [1.52, 2.7, 36.85], [3.5, 4.15, 36.84], [3.49, 2.7, 34.8], [1.5, 4.13, 34.8], [1.49, 2.71, 32.67], [3.48, 4.14, 32.77], [3.38, 2.71, 30.74], [1.45, 4.24, 30.69], [1.51, 5.61, 40.77], [3.5, 7.06, 40.92], [3.5, 5.6, 38.81], [1.51, 7.06, 38.86], [1.52, 5.6, 36.85], [3.5, 7.06, 36.84], [3.49, 5.57, 34.8], [1.51, 7.05, 34.84], [1.47, 5.6, 32.82], [3.49, 7.1, 32.89], [3.43, 5.77, 30.96], [1.49, 7.11, 30.83], [1.51, 8.51, 40.77], [3.5, 9.96, 40.92], [3.5, 8.51, 38.81], [1.51, 9.96, 38.86], [1.52, 8.51, 36.85], [3.5, 9.96, 36.84], [3.51, 8.53, 34.84], [1.52, 9.96, 34.84], [1.52, 8.52, 32.83], [3.52, 9.96, 32.87], [3.49, 8.55, 30.94], [1.54, 9.98, 30.8], [1.51, 11.42, 40.77], [3.5, 12.87, 40.92], [3.5, 11.41, 38.81], [1.51, 12.87, 38.86], [1.52, 11.41, 36.85], [3.5, 12.87, 36.84], [3.51, 11.41, 34.84], [1.52, 12.85, 34.86], [1.56, 11.43, 32.81], [3.54, 12.85, 32.85], [3.6, 11.39, 30.95], [1.6, 12.83, 30.61], [1.51, 14.32, 40.77], [3.5, 15.77, 40.92], [3.5, 14.32, 38.81], [1.51, 15.77, 38.86], [1.52, 14.32, 36.85], [3.5, 15.77, 36.84], [3.51, 14.31, 34.83], [1.52, 15.79, 34.83], [1.56, 14.26, 32.87], [3.53, 15.77, 32.86], [3.57, 14.29, 30.99], [1.57, 15.68, 30.9]], "largest_force_eV_per_A": 0.074}, "notes_on_the_results": {"warnings": ["Spin–orbit coupling may close or invert Bi₂O₂Te's gap, so its edges may be out by a few tenths of an eV.", "The Fermi level has reached r²SCAN's own conduction band, whose carriers hold it back, so the barriers are less sure. The edges are read just behind the relaxed atoms.", "The comparison with measurements had no search of the whole zone, and took every spin–orbit shift from r²SCAN, so it doesn't test how the edges of Bi₂O₂Te are found here."], "why_null": "Values of electron_barrier_eV, hole_barrier_eV and interface_dipole_eV that aren't known to be sound are left out."}, "run_times": ["structure search with the learned potential PET-MAD and D3 (152 atoms): 226 s on 16 vCPUs (AMD EPYC).", "r²SCAN+rVV10 potentials and edges of a bulk crystal in our DFT code (5 atoms): 5 s on 16 vCPUs (Intel Xeon).", "HSE06 band edges of a bulk crystal in our DFT code (5 atoms): 6 s on 16 vCPUs (AMD EPYC).", "r²SCAN+rVV10 relaxation of a slab in our DFT code, 3 runs (72 to 152 atoms): 82 to 2,099 s each on 16 vCPUs (AMD EPYC, Intel Xeon).", "r²SCAN+rVV10 single point of a slab in our DFT code, 3 runs (72 to 152 atoms): 24 to 375 s each on 16 vCPUs (AMD EPYC, Intel Xeon).", "HSE06 band edges of Bi₂O₂Te, at listed points and over the zone, in our DFT code (5 atoms): 12 s on 16 vCPUs (AMD EPYC).", "HSE06 band edges of Bi₂O₂Te over the zone, without and with spin–orbit coupling, each started from r²SCAN, in our DFT code (5 atoms): 234 s on 16 vCPUs (Intel Xeon)."]}